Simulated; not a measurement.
{"property": "how strain changes a point defect's energies", "host": "monoclinic HfO2", "formula": "HfO2", "defect": "P on a site of O", "symbol": "P_O", "method": "Plane-wave PAW DFT, in a supercell of 144 sites with one k-point away from Γ, Gaussian smearing of 0.01 eV and no symmetry, at 0 K and without vibrations, dispersion or spin–orbit coupling. Each charge starts from its own lowest site, structure and spin, which a search of many sites, rebonded shapes and random moves had found in r²SCAN and HSE06, without strain. HSE06 relaxed the atoms to 0.005 eV/Å without strain, and to 0.01 at each strain of the series. DD-r²SCAN and r²SCAN each moved the atoms again, without strain. Each method has its own lattice and elastic constants, and its cutoff's middle is 510 eV in HSE06, 570 eV in DD-r²SCAN and 570 eV in r²SCAN. DD-r²SCAN is a dielectric-dependent global hybrid on r²SCAN, whose 22.0% of exact exchange is the inverse of r²SCAN's optical permittivity. Each relaxed cell was searched for lower electronic states. A strained one starts from the unstrained structure and magnetic order, so another form may come lower under strain. Dipoles come from the stress less the perfect supercell's, averaged over the defect's own symmetry. Charged formation energies have Kumagai and Oba's correction, with r²SCAN's static permittivity and its slope in the strain. Their dipoles take the band edge's own slope, in place of the program's estimated offset.", "known_error": "Against measurements, and as a share of their mean size, HSE06 missed the volumes of 12 dopants in Si, Ge, GaAs and diamond by 20% on average, the pressure shifts of 16 levels in Si, Ge, GaAs and InP by 19%, and the traceless dipoles of 6 defects in Si and diamond by 26%, with every clear sign right. Most of those levels' shifts are largely the band's own. No other host was checked, and so no oxide or nitride.", "definitions": "Strain and stress are positive in tension. The conventional cell's a lies along x and its b in the plane of x and y, and tensors are listed as xx, yy, zz, yz, xz and xy. The elastic dipole is minus the formation energy's slope in the strain, with the atoms' chemical potentials fixed. The relaxation volume is that energy's slope in the pressure, where 1 Å³ is 6.24 meV/GPa. It's the crystal's change of volume at a fixed number of sites. An atom's listed neighbours are only its nearest, and may leave out bonds that are over about a tenth longer. A charged defect's values depend on where its electrons go, and have the Fermi level tied to the valence band's top unless they name the conduction band. Where a strain splits either edge, dipoles and slopes take its mean, while the series takes the highest valence state and the lowest conduction one. Under biaxial strain the crystal is a film on the named plane with a free face, and under uniaxial stress a bar along the named direction with free sides, both by linear elasticity. The values hold only for the printed form and its copies under the host's symmetry. Any form on an unlike site or along an unlike bond wasn't strained, though it can lie close in energy and have slopes of the other sign.", "notes": ["By the search it can also take the charge +3, +5 and +7, at which it wasn't strained."], "host_crystal": {"space_group": "P2_1/c", "a_b_c_Å": {"HSE06": [5.127, 5.174, 5.302], "DD-r²SCAN": [5.102, 5.164, 5.274], "r²SCAN": [5.113, 5.182, 5.295]}, "β_in_HSE06_degrees": 99.6, "volume_per_atom_Å3": {"HSE06": 11.56, "DD-r²SCAN": 11.42, "r²SCAN": 11.53}, "bulk_modulus_GPa": {"HSE06": 209, "DD-r²SCAN": 202, "r²SCAN": 195}, "elastic_constants_in_HSE06_GPa": {"C11": 358, "C12": 180, "C13": 107, "C15": 45, "C22": 421, "C23": 174, "C25": -9, "C33": 305, "C35": 2, "C44": 97, "C46": -11, "C55": 101, "C66": 141}, "band_gap_eV": {"HSE06": 5.72, "DD-r²SCAN": 6.59, "r²SCAN": 4.59}, "gap_under_pressure_meV_per_GPa": {"HSE06": 0.4, "DD-r²SCAN": 7.8, "r²SCAN": 5.4}, "dipole_to_add_per_unit_charge_for_the_conduction_band_in_HSE06_eV": [0.9, 1.7, -2.1, 0.0, -2.7, 0.0]}, "states": [{"charge": 1, "net_spin_μB": 0, "structure_in_HSE06": {"point_group_within_0.1_Å": "1", "in_words": "One P lies between the sites, with 1 O at 1.76 Å and 3 Hf at 2.48 to 2.55 Å. A site of O, which in the perfect crystal has 3 neighbours at a mean 2.08 Å, is empty, with 3 Hf at 2.21 to 2.31 Å from its middle. The host's other largest moves are O by 0.31 Å.", "nearest_atoms_Å": ["P -0.12 0.22 0.62", "O -0.24 -1.02 1.86", "Hf -0.67 0.49 -2.56", "Hf -1.25 -1.92 0.10", "Hf 2.09 0.93 -0.29", "Hf -1.56 0.54 2.71", "O 0.81 2.60 0.27"]}, "Bader_charges_and_volumes_in_HSE06": "P -0.29 e and 18.1 Å³; the perfect host's Hf +2.77 e and 9.8 Å³; the perfect host's O -1.39 e and 12.5 Å³", "elastic_dipole_eV": {"HSE06": [12.8, 17.8, 4.8, 2.0, 2.1, 2.4], "DD-r²SCAN": [13.4, 18.5, 4.7, 2.3, 2.4, 2.5], "r²SCAN": [13.0, 17.9, 4.8, 2.1, 2.2, 2.3]}, "relaxation_volume_Å3": {"HSE06": 7.1, "DD-r²SCAN": 6.7, "r²SCAN": 7.1}, "relaxation_volume_with_the_Fermi_level_at_the_conduction_band_Å3": {"HSE06": 7.2, "DD-r²SCAN": 8.0, "r²SCAN": 7.9}, "slopes_of_the_formation_energy": {"meV_per_%_of_biaxial_strain": {"(0 0 1)": {"HSE06": -254, "DD-r²SCAN": -267, "r²SCAN": -256}}, "meV_per_%_of_strain_under_uniaxial_stress": {"[1 0 0]": {"HSE06": -44, "DD-r²SCAN": -44, "r²SCAN": -45}}}}, {"charge": -1, "net_spin_μB": 0, "structure_in_HSE06": {"point_group_within_0.1_Å": "1", "in_words": "One P has 2 Hf at 2.39 Å, 1 Hf at 2.57 Å, 5 O at 2.71 to 2.90 Å, 1 Hf at 2.85 Å and 1 Hf at 3.06 Å, and lies 0.89 Å from a site of O, which in the perfect crystal has 3 neighbours at a mean 2.08 Å. The host's other largest moves are O by 0.50 Å and O by 0.44 Å.", "nearest_atoms_Å": ["P 0.00 0.00 0.00", "Hf -1.00 -2.17 0.15", "Hf 2.26 0.70 -0.35", "Hf -0.39 0.25 -2.53", "O 1.14 2.45 0.23", "O -2.02 -0.98 -1.62", "O -1.56 1.86 -1.43", "O -0.31 -1.64 2.24", "Hf -1.22 0.15 2.57", "O -1.98 1.70 1.26", "Hf -2.98 0.59 -0.39"]}, "Bader_charges_and_volumes_in_HSE06": "P -1.43 e and 21.5 Å³", "elastic_dipole_eV": {"HSE06": [14.4, 21.3, -2.4, -3.2, 3.7, 7.4], "DD-r²SCAN": [15.5, 21.3, -1.3, -3.2, 3.8, 7.7], "r²SCAN": [14.7, 21.0, -1.1, -3.0, 3.6, 7.4]}, "relaxation_volume_Å3": {"HSE06": 5.1, "DD-r²SCAN": 4.7, "r²SCAN": 5.0}, "relaxation_volume_with_the_Fermi_level_at_the_conduction_band_Å3": {"HSE06": 5.0, "DD-r²SCAN": 3.5, "r²SCAN": 4.1}, "slopes_of_the_formation_energy": {"meV_per_%_of_biaxial_strain": {"(0 0 1)": {"HSE06": -367, "DD-r²SCAN": -369, "r²SCAN": -356}}, "meV_per_%_of_strain_under_uniaxial_stress": {"[1 0 0]": {"HSE06": -48, "DD-r²SCAN": -50, "r²SCAN": -47}}}}], "levels": [{"transition": "(+1/-1)", "above_the_valence_band_eV": {"HSE06": 3.49, "DD-r²SCAN": 3.91, "r²SCAN": 2.67}, "growth_of_its_distance_from_the_valence_band_meV_per_GPa": {"HSE06": -6, "DD-r²SCAN": -6, "r²SCAN": -7}, "growth_of_its_distance_from_the_conduction_band_meV_per_GPa": {"HSE06": 7, "DD-r²SCAN": 14, "r²SCAN": 12}}], "agreement_of_the_methods": "Each of the defect's volumes and slopes has 3 methods. Of the 10 that aren't close to zero, they agree on every sign, and their range is a median 6% of the largest size. They agree on the order of the charges' volumes.", "series_in_HSE06": {"hydrostatic_pressure": {"volume_change_%": [-1.5, 0.0, 1.5], "pressure_GPa": [3.05, 0.0, -3.16], "band_gap_eV": [5.732, 5.718, 5.723], "charge_+1": {"change_in_formation_energy_meV": [135, 0, -146], "the_same_at_the_conduction_band_meV": [148, 0, -141], "mean_distance_from_P_to_its_1_nearest_O_Å": [1.76, 1.759, 1.758]}, "charge_-1": {"change_in_formation_energy_meV": [101, 0, -102], "mean_distance_from_P_to_its_3_nearest_Hf_Å": [2.446, 2.45, 2.453]}, "(+1/-1)_above_the_valence_band_eV": [3.478, 3.495, 3.516]}, "biaxial_strain_on_(0 0 1)": {"strain_%": [-2.0, -1.0, 0.0, 1.0, 2.0], "stress_GPa": [-8.91, -4.41, 0.0, 4.24, 8.28], "volume_change_per_unit_strain": 1.08, "band_gap_eV": [5.882, 5.782, 5.718, 5.67, 5.63], "rise_of_the_valence_top_beyond_its_mean_slope_meV": [-37, -8, 0, -7, -28], "charge_+1": {"change_in_formation_energy_meV": [500, 252, 0, -257, -519], "the_same_at_the_conduction_band_meV": [664, 316, 0, -305, -607], "mean_distance_from_P_to_its_1_nearest_O_Å": [1.753, 1.756, 1.759, 1.76, 1.761]}, "charge_-1": {"change_in_formation_energy_meV": [782, 376, 0, -357, -699], "mean_distance_from_P_to_its_3_nearest_Hf_Å": [2.45, 2.447, 2.45, 2.455, 2.461]}, "(+1/-1)_above_the_valence_band_eV": [3.635, 3.557, 3.495, 3.444, 3.405]}, "uniaxial_stress_along_[1 0 0]": {"strain_%": [-1.0, 0.0, 1.0], "stress_GPa": [-2.48, 0.0, 2.59], "volume_change_per_unit_strain": 0.49, "band_gap_eV": [5.737, 5.718, 5.7], "charge_+1": {"change_in_formation_energy_meV": [42, 0, -47], "the_same_at_the_conduction_band_meV": [61, 0, -65], "mean_distance_from_P_to_its_1_nearest_O_Å": [1.76, 1.759, 1.758]}, "charge_-1": {"change_in_formation_energy_meV": [42, 0, -54], "mean_distance_from_P_to_its_3_nearest_Hf_Å": [2.449, 2.45, 2.452]}, "(+1/-1)_above_the_valence_band_eV": [3.495, 3.495, 3.491]}}, "run_times": ["HSE06 relaxation and search for lower states of the perfect supercell, in the DFT code (144 atoms): 42 s on one H200.", "HSE06 relaxation and search for lower states, in the DFT code (144 atoms): 48 s on one H200.", "HSE06 relaxations and searches for lower states under strain of the perfect supercell, in the DFT code, 2 runs (144 atoms): 76 to 92 s each on one H200.", "HSE06 relaxations and searches for lower states under strain of the perfect supercell, in the DFT code (144 atoms): 138 s on one H100.", "HSE06 relaxations and searches for lower states under strain, in the DFT code, 2 runs (144 atoms): 296 to 317 s each on one H100.", "HSE06 relaxation and search for lower states, in the DFT code (144 atoms): 46 s on one H100.", "DD-r²SCAN relaxation and search for lower states of the perfect supercell, in the DFT code (144 atoms): 56 s on one H200.", "DD-r²SCAN relaxation and search for lower states, in the DFT code (144 atoms): 76 s on one H100.", "DD-r²SCAN relaxation and search for lower states, in the DFT code (144 atoms): 67 s on one H200.", "r²SCAN relaxation and search for lower states of the perfect supercell, in the DFT code (144 atoms): 178 s on 16 vCPUs (AMD EPYC).", "r²SCAN relaxation and search for lower states, in the DFT code, 2 runs (144 atoms): 251 to 257 s each on 16 vCPUs (AMD EPYC)."]}